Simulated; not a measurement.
{"formula": "CuScTe2", "space_group": "R3m", "property": "band gap", "method": {"name": "HSE06, without phonons or spin–orbit coupling, but for the values that name the coupling", "program": "dft", "known_error": "In our tests on 80 compounds of Cu or Ag, HSE06 missed the measured gap by 0.35 eV on average, and was usually too narrow."}, "notes": ["The change that spin–orbit coupling makes to the gap is from HSE06 made self-consistent with it.", "Coordinates of k are in the reciprocal axes of the conventional cell."], "structure": {"cell": {"a": 4.172, "c": 20.705}, "sites": [["Cu", "3a", 0, 0, 0], ["Sc", "3a", 0, 0, 0.135], ["Te", "3a", 0, 0, 0.3793], ["Te", "3a", 0, 0, 0.8772]], "relaxed_in": "r²SCAN+rVV10", "starting_structure": "a guess, made by putting other elements into another crystal's structure, and relaxing or resizing it with learned potentials"}, "values": {"band_gap_eV": 0.68, "gap_type": "indirect", "valence_top_at": "Γ", "conduction_bottom_at": "zone-boundary point k = (0, 0.5, 1)", "least_direct_gap_eV": 1.43, "least_direct_gap_at": "Γ", "band_gap_with_spin_orbit_eV": 0.4, "least_direct_gap_with_spin_orbit_eV": 1.15}, "ground_state": {"method": "r²SCAN+rVV10", "program": "dft", "energy_above_hull_meV_per_atom": 8, "band_gap_eV": 0.17, "band_gap_with_spin_orbit_eV": 0.0, "magnetic_order": "none"}, "run_times": {"this_property": ["HSE06 single point with band energies (4 atoms, 196 k-points, bands at 2 k-points): 25 s on 16 vCPUs (AMD EPYC).", "HSE06 single point (4 atoms, 196 k-points): 24 s on 16 vCPUs (AMD EPYC).", "HSE06 single point (4 atoms, 32 k-points): 5 s on 16 vCPUs (AMD EPYC).", "HSE06+SOC single point (4 atoms, 32 k-points): 23 s on 16 vCPUs (AMD EPYC).", "Together these used 21 vCPU-minutes."]}}